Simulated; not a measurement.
{"formula": "Zr4RhPd3", "space_group": "Pm", "property": "plasma frequency and Fermi velocity", "method": {"name": "r²SCAN", "program": "The DFT code and BoltzTraP2 26.3.1", "known_error": "In our tests on 28 metals, its plasma frequencies missed the measured ones by 13% in the median and were mostly too high, most of all in the magnets Fe and FeSn, at 1.7 and 2.6 times the measured."}, "notes": ["BoltzTraP2 interpolated the bands from 2793 irreducible k-points. The sums over the Fermi surface are at 300 K, without spin–orbit coupling. The plasma frequency is Drude's, unscreened. All electrons are taken to have one mean free path λ, which isn't calculated. Correlations that make electrons heavier are left out."], "values": {"plasma_frequency_eV": 2.89, "rms_fermi_velocity_1e5_m_per_s": 2.96, "resistivity_times_mean_free_path_1e-16_ohm_m2": 18.5, "lowest_plasma_frequency_eV": 2.7, "highest_plasma_frequency_eV": 3.12, "resistivity_times_mean_free_path_along_best_axis_1e-16_ohm_m2": 16.2, "resistivity_times_mean_free_path_along_worst_axis_1e-16_ohm_m2": 21.0}, "structure": {"cell": {"a": 5.443, "b": 4.403, "c": 6.267, "beta": 90.54}, "sites": [["Zr", "1a", 0, 0, 0], ["Zr", "1a", 0.2269, 0, 0.5023], ["Zr", "1b", 0.5109, 0.5, 0.1432], ["Zr", "1b", 0.7116, 0.5, 0.6563], ["Rh", "1a", 0.5252, 0, 0.8722], ["Pd", "1a", 0.7101, 0, 0.3739], ["Pd", "1b", 0.0221, 0.5, 0.2853], ["Pd", "1b", 0.2011, 0.5, 0.7785]], "relaxed_in": "r²SCAN", "starting_structure": "a guess, made by putting other elements into another crystal's structure, and relaxing or resizing it with learned potentials"}, "ground_state": {"method": "r²SCAN", "program": "dft", "energy_above_hull_meV_per_atom": 1, "magnetic_order": "none"}, "notes_on_the_results": {"notes": ["The plasma frequency is 3.12 eV at 4° from the normal to the bc plane, 2.83 at 4° from c and 2.70 along b, with a root mean square of 2.89. On their own k-mesh, these sums have 0.68 states per eV and atom at the Fermi level.", "The resistivity times λ is 16.2 × 10⁻¹⁶ Ω m² normal to the bc plane, 18.8 along c and 21.0 along b, with a harmonic mean of 18.5."]}, "run_times": {"this_property": ["r²SCAN single point with band energies, 9 runs (8 atoms, 294 k-points): from 11 s (bands at 140 k-points) to 32 s (bands at 931 k-points) on 16 vCPUs (AMD EPYC), summing to 3.5 min.", "BoltzTraP2, band interpolation and Boltzmann transport, 4 runs (8 atoms, 6 bands): from 3 s (140 irreducible k-points) to 43 s (2,793 irreducible k-points) on 4 vCPUs (AMD EPYC), summing to 54 s.", "Together these used 60 vCPU-minutes."]}}